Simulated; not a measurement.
{"formula": "RaGeN2", "space_group": "Cmce", "property": "Bader charges", "method": {"name": "r²SCAN, with Bader's analysis of the density", "program": "our DFT code", "known_error": "In our tests on over 100 crystals, our DFT code's and VASP's mean charges of an element differed by 0.01 e in the median, and by about 0.3 e at most, in perchlorates, where our DFT code's match a calculation with all the electrons."}, "notes": ["A Bader charge is not an oxidation state: in a salt it's usually smaller, and in an alloy it also counts how the atoms share the space.", "Our own script averages the atoms' charges, and gives any maximum of the density on a bond between two like atoms of a non-metal or metalloid to those atoms.", "The values leave out spin–orbit coupling.", "The remaining notes are on the crystal's structure and ground state.", "Nearly all the compounds of Ra from which the hull is built are copies of like elements' compounds, so a missing competing phase is likelier than usual.", "The gap in r²SCAN is typically 20 to 30% too narrow, by our tests."], "structure": {"cell": {"a": 5.877, "b": 12.041, "c": 7.902}, "sites": [["Ra", "8f", 0, 0.1686, 0.0695], ["Ge", "8f", 0, 0.0525, 0.6444], ["N", "8e", 0.25, 0.3854, 0.25], ["N", "8f", 0, 0.1005, 0.4131]], "relaxed_in": "r²SCAN", "starting_structure": "a guess, made by putting other elements into another crystal's structure, with its cell estimated from like compounds, by learned potentials and a fit to DFT's volumes"}, "values": {"mean_charges_e": {"Ra": 1.52, "Ge": 1.94, "N": -1.73}, "mean_basin_volumes_Å3": {"Ra": 27.5, "Ge": 9.4, "N": 16.5}}, "ground_state": {"method": "r²SCAN", "program": "our DFT code", "energy_above_hull_meV_per_atom": 0, "magnetic_order": "none"}, "run_times": {"this_property": ["Our DFT code, r²SCAN single point with Bader charges (16 atoms, 160 k-points): 87 s on 4 vCPUs (Intel Xeon)."]}}